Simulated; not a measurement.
{"series": "Wet etching by OH⁻, with 3 further water molecules: Si–SiH₃, with H or NH₂ on the centre", "what_changes": "the number of NH₂ groups on the centre", "about": "These values are gathered from the members' own records, and the series may have further members that aren't given here. A pair of members is compared in the methods that have both. The methods disagree on it if two put it in opposite orders, each by more than any stated margin, and it's otherwise too close to tell if one is within that margin. Signs are counted likewise. A percentage is null where the mean size is within the margin. Agreement between methods doesn't show that they're right.", "quantities": [{"quantity": "the free-energy barrier at 25 °C, in kJ/mol, as the largest rise from the separate reactants, their complex or an intermediate", "methods_and_checks": ["Each cluster is a free molecule, whose name gives the bond that breaks after a dash, or as atoms 1 and 2 of its SMILES, and one step's rate isn't a film's etch rate. The functionals' values are def2-TZVPD single points by PySCF 2.15.1, in SMD water unless another continuum is named, on B3LYP-D4's structures, which a learned potential proposed, and with B3LYP-D4's vibrations. Any CCSD(T) is Psi4 1.11's DLPNO, with MP2's correction to the basis limit and ωB97M-V's solvation. The separate reactants are the cluster alone, and the etchant with its waters, each at 1 mol/L but for water, which is pure. Every method's barrier is along the path whose top is the lowest found by ωB97M-V, though it may start from a minimum beside that path, and every method's highest free energy is on that same path, which needn't be the lowest by the other methods. These calculations missed their check against measurements. ωB97M-V's barriers are 13 kJ/mol (17%) off on average for molecules in water, and order 49 of 53 clearly different pairs rightly, but its differences are about as far off as the measured ones are large. Against films' etch rates it's 27 kJ/mol (30%) off for Si, Ge and their compounds, and 44 (54%) too low for metals' oxides. It orders only 24 of 35 clear pairs of films rightly, and wrongly makes nitride faster than silica in dilute HF, and Ge slower than Si in H₂O₂.", "Water's own path also runs in such a bath, so a barrier above water's doesn't mean that this etchant slows the step."], "members": [{"member": "SiH₃–SiH₃", "note": "Associative.", "ωB97M-V": 50.4, "PBE0-D3(BJ)": 53.5, "r²SCAN-D4": 49.5, "LC-ωPBE-D3(BJ)": 57.0, "CCSD(T)": 56.0, "ωB97M-V in C-PCM": 43.5}, {"member": "SiH₂(NH₂)–SiH₃", "note": "Associative.", "ωB97M-V": 37.8, "PBE0-D3(BJ)": 38.1, "r²SCAN-D4": 33.4, "LC-ωPBE-D3(BJ)": 46.3, "CCSD(T)": 42.7, "ωB97M-V in C-PCM": 39.9}, {"member": "SiH(NH₂)₂–SiH₃", "note": "Associative.", "ωB97M-V": 43.9, "PBE0-D3(BJ)": 46.0, "r²SCAN-D4": 39.0, "LC-ωPBE-D3(BJ)": 49.3, "CCSD(T)": 48.8, "ωB97M-V in C-PCM": 44.0}, {"member": "Si(NH₂)₃–SiH₃", "note": "Associative.", "ωB97M-V": 57.8, "PBE0-D3(BJ)": 61.8, "r²SCAN-D4": 55.0, "LC-ωPBE-D3(BJ)": 65.6, "CCSD(T)": 62.7, "ωB97M-V in C-PCM": 58.4}], "agreement": {"margin": 4.0, "all methods": {"on_each_member's_sign": {"agree": 4, "disagree": 0}, "on_each_pair's_order": {"agree": 3, "disagree": 0, "too_close_to_tell": 3}}, "PBE0-D3(BJ) against ωB97M-V": {"on_each_member's_sign": {"agree": 4, "disagree": 0}, "on_each_pair's_order": {"agree": 6, "disagree": 0}, "mean_difference": 2.38, "mean_absolute_difference_as_percent_of_the_mean_size": 5.0, "mean_absolute_difference_in_changes_between_members_as_percent_of_their_mean_size": 18.2}, "r²SCAN-D4 against ωB97M-V": {"on_each_member's_sign": {"agree": 4, "disagree": 0}, "on_each_pair's_order": {"agree": 6, "disagree": 0}, "mean_difference": -3.25, "mean_absolute_difference_as_percent_of_the_mean_size": 6.8, "mean_absolute_difference_in_changes_between_members_as_percent_of_their_mean_size": 20.5}, "LC-ωPBE-D3(BJ) against ωB97M-V": {"on_each_member's_sign": {"agree": 4, "disagree": 0}, "on_each_pair's_order": {"agree": 5, "disagree": 0, "too_close_to_tell": 1}, "mean_difference": 7.07, "mean_absolute_difference_as_percent_of_the_mean_size": 14.9, "mean_absolute_difference_in_changes_between_members_as_percent_of_their_mean_size": 15.8}, "CCSD(T) against ωB97M-V": {"on_each_member's_sign": {"agree": 4, "disagree": 0}, "on_each_pair's_order": {"agree": 6, "disagree": 0}, "mean_difference": 5.08, "mean_absolute_difference_as_percent_of_the_mean_size": 10.7, "mean_absolute_difference_in_changes_between_members_as_percent_of_their_mean_size": 3.2}, "ωB97M-V in C-PCM against ωB97M-V": {"on_each_member's_sign": {"agree": 4, "disagree": 0}, "on_each_pair's_order": {"agree": 4, "disagree": 0, "too_close_to_tell": 2}, "mean_difference": -1.02, "mean_absolute_difference_as_percent_of_the_mean_size": 5.1, "mean_absolute_difference_in_changes_between_members_as_percent_of_their_mean_size": 41.4}}}, {"quantity": "the path's highest free energy above the separate reactants at 25 °C, in kJ/mol", "methods_and_checks": ["Each cluster is a free molecule, whose name gives the bond that breaks after a dash, or as atoms 1 and 2 of its SMILES, and one step's rate isn't a film's etch rate. The functionals' values are def2-TZVPD single points by PySCF 2.15.1, in SMD water unless another continuum is named, on B3LYP-D4's structures, which a learned potential proposed, and with B3LYP-D4's vibrations. Any CCSD(T) is Psi4 1.11's DLPNO, with MP2's correction to the basis limit and ωB97M-V's solvation. The separate reactants are the cluster alone, and the etchant with its waters, each at 1 mol/L but for water, which is pure. Every method's barrier is along the path whose top is the lowest found by ωB97M-V, though it may start from a minimum beside that path, and every method's highest free energy is on that same path, which needn't be the lowest by the other methods. These calculations missed their check against measurements. ωB97M-V's barriers are 13 kJ/mol (17%) off on average for molecules in water, and order 49 of 53 clearly different pairs rightly, but its differences are about as far off as the measured ones are large. Against films' etch rates it's 27 kJ/mol (30%) off for Si, Ge and their compounds, and 44 (54%) too low for metals' oxides. It orders only 24 of 35 clear pairs of films rightly, and wrongly makes nitride faster than silica in dilute HF, and Ge slower than Si in H₂O₂.", "Water's own path also runs in such a bath, so a barrier above water's doesn't mean that this etchant slows the step."], "members": [{"member": "SiH₃–SiH₃", "ωB97M-V": 50.4, "PBE0-D3(BJ)": 53.5, "r²SCAN-D4": 49.5, "LC-ωPBE-D3(BJ)": 57.0, "CCSD(T)": 56.0, "ωB97M-V in C-PCM": 43.5}, {"member": "SiH₂(NH₂)–SiH₃", "ωB97M-V": 37.8, "PBE0-D3(BJ)": 38.1, "r²SCAN-D4": 33.4, "LC-ωPBE-D3(BJ)": 46.3, "CCSD(T)": 42.7, "ωB97M-V in C-PCM": 39.9}, {"member": "SiH(NH₂)₂–SiH₃", "ωB97M-V": 43.9, "PBE0-D3(BJ)": 46.0, "r²SCAN-D4": 39.0, "LC-ωPBE-D3(BJ)": 49.3, "CCSD(T)": 48.8, "ωB97M-V in C-PCM": 44.0}, {"member": "Si(NH₂)₃–SiH₃", "ωB97M-V": 57.8, "PBE0-D3(BJ)": 61.8, "r²SCAN-D4": 55.0, "LC-ωPBE-D3(BJ)": 65.6, "CCSD(T)": 62.7, "ωB97M-V in C-PCM": 58.4}], "agreement": {"margin": 4.0, "all methods": {"on_each_member's_sign": {"agree": 4, "disagree": 0}, "on_each_pair's_order": {"agree": 3, "disagree": 0, "too_close_to_tell": 3}}, "PBE0-D3(BJ) against ωB97M-V": {"on_each_member's_sign": {"agree": 4, "disagree": 0}, "on_each_pair's_order": {"agree": 6, "disagree": 0}, "mean_difference": 2.38, "mean_absolute_difference_as_percent_of_the_mean_size": 5.0, "mean_absolute_difference_in_changes_between_members_as_percent_of_their_mean_size": 18.2}, "r²SCAN-D4 against ωB97M-V": {"on_each_member's_sign": {"agree": 4, "disagree": 0}, "on_each_pair's_order": {"agree": 6, "disagree": 0}, "mean_difference": -3.25, "mean_absolute_difference_as_percent_of_the_mean_size": 6.8, "mean_absolute_difference_in_changes_between_members_as_percent_of_their_mean_size": 20.5}, "LC-ωPBE-D3(BJ) against ωB97M-V": {"on_each_member's_sign": {"agree": 4, "disagree": 0}, "on_each_pair's_order": {"agree": 5, "disagree": 0, "too_close_to_tell": 1}, "mean_difference": 7.07, "mean_absolute_difference_as_percent_of_the_mean_size": 14.9, "mean_absolute_difference_in_changes_between_members_as_percent_of_their_mean_size": 15.8}, "CCSD(T) against ωB97M-V": {"on_each_member's_sign": {"agree": 4, "disagree": 0}, "on_each_pair's_order": {"agree": 6, "disagree": 0}, "mean_difference": 5.08, "mean_absolute_difference_as_percent_of_the_mean_size": 10.7, "mean_absolute_difference_in_changes_between_members_as_percent_of_their_mean_size": 3.2}, "ωB97M-V in C-PCM against ωB97M-V": {"on_each_member's_sign": {"agree": 4, "disagree": 0}, "on_each_pair's_order": {"agree": 4, "disagree": 0, "too_close_to_tell": 2}, "mean_difference": -1.02, "mean_absolute_difference_as_percent_of_the_mean_size": 5.1, "mean_absolute_difference_in_changes_between_members_as_percent_of_their_mean_size": 41.4}}}]}